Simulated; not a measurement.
{"series": "On bare monoclinic HfO₂(-111), a reagent converts the oxide: one Hf atom leaves with F ligands, and the rest of the reagent stays", "what_changes": "the reagent", "about": "These values are gathered from the members' own records, and the series may have further members that aren't given here. A pair of members is compared in the methods that have both. The methods disagree on it if two put it in opposite orders, each by more than any stated margin, and it's otherwise too close to tell if one is within that margin. Signs are counted likewise. A percentage is null where the mean size is within the margin. Agreement between methods doesn't show that they're right.", "quantities": [{"quantity": "the energy of the conversion, in eV", "methods_and_checks": ["A model of a step in thermal atomic layer etching. Materials and reagents are varied systematically, so this pair needn't be a known or workable etch. Each value is the energy of its equation's right side less the left, so a large positive one is a very unfavourable step. What isn't in square brackets is a gas. Each gas is the one written molecule, though some would condense or form dimers, as those of Al and Ga do strongly. A conversion counts from the free reagent and the bare surface, so it includes the binding of all that stays. The merely adsorbed reagent may lie far lower, so a negative value doesn't show that the oxide is etched. Plane-wave PAW DFT, with no zero-point terms. Learned potentials proposed the structures, r²SCAN+rVV10 converged them, and any other method is a single point on those. RPBE has no dispersion term, so can put a state that dispersion binds, as it does a large adsorbed molecule, far too high. This sort of step hasn't been checked against measurements on surfaces. With two or more ligands on the atom, one search alone can miss a far lower form. "], "members": [{"member": "BF₃", "note": "[surface] + 2 BF₃ → [converted surface, 2 F] + HfF₄. In the converted surface, 1 of the surface's own O has changed site. That state's energy includes this, on which the methods can differ much.", "r²SCAN+rVV10": -1.99, "HSE06-D3(BJ)": -1.73, "rev-vdW-DF2": -1.91, "RPBE": -1.45, "ωB97M-V": -1.95}, {"member": "MoF₆", "note": "[surface] + MoF₆ → [converted surface, 2 F] + HfF₄. In the converted surface, 1 of the surface's own O has changed site. That state's energy includes this, on which the methods can differ much.", "r²SCAN+rVV10": -2.15, "HSE06-D3(BJ)": -2.39, "rev-vdW-DF2": -2.1, "RPBE": -2.08, "ωB97M-V": -2.41}, {"member": "NbF₅", "note": "[surface] + NbF₅ → [converted surface, 1 F] + HfF₄.", "r²SCAN+rVV10": -0.68, "HSE06-D3(BJ)": -0.76, "rev-vdW-DF2": -0.72, "RPBE": -0.6, "ωB97M-V": -0.66}, {"member": "SiF₄", "note": "[surface] + SiF₄ → [converted surface] + HfF₄.", "r²SCAN+rVV10": 2.63, "HSE06-D3(BJ)": 2.58, "rev-vdW-DF2": 2.17, "RPBE": 1.51, "ωB97M-V": 2.63}, {"member": "TaF₅", "note": "[surface] + TaF₅ → [converted surface, 1 F] + HfF₄.", "r²SCAN+rVV10": -0.62, "HSE06-D3(BJ)": -0.71, "rev-vdW-DF2": -0.67, "RPBE": -0.55, "ωB97M-V": -0.65}, {"member": "TiF₄", "note": "[surface] + TiF₄ → [converted surface] + HfF₄.", "r²SCAN+rVV10": 0.87, "HSE06-D3(BJ)": 0.82, "rev-vdW-DF2": 0.73, "RPBE": 0.53, "ωB97M-V": 0.96}, {"member": "WF₆", "note": "[surface] + WF₆ → [converted surface, 2 F] + HfF₄.", "r²SCAN+rVV10": -1.45, "HSE06-D3(BJ)": -1.64, "rev-vdW-DF2": -1.53, "RPBE": -1.54, "ωB97M-V": -1.49}], "agreement": {"margin": 0.03, "all methods but RPBE": {"on_each_member's_sign": {"agree": 7, "disagree": 0}, "on_each_pair's_order": {"agree": 20, "disagree": 0, "too_close_to_tell": 1}}, "all methods": {"on_each_member's_sign": {"agree": 7, "disagree": 0}, "on_each_pair's_order": {"agree": 19, "disagree": 1, "too_close_to_tell": 1}}, "HSE06-D3(BJ) against r²SCAN+rVV10": {"on_each_member's_sign": {"agree": 7, "disagree": 0}, "on_each_pair's_order": {"agree": 21, "disagree": 0}, "mean_difference": -0.0629, "mean_absolute_difference_as_percent_of_the_mean_size": 9.2, "mean_absolute_difference_in_changes_between_members_as_percent_of_their_mean_size": 8.7}, "rev-vdW-DF2 against r²SCAN+rVV10": {"on_each_member's_sign": {"agree": 7, "disagree": 0}, "on_each_pair's_order": {"agree": 21, "disagree": 0}, "mean_difference": -0.0914, "mean_absolute_difference_as_percent_of_the_mean_size": 8.7, "mean_absolute_difference_in_changes_between_members_as_percent_of_their_mean_size": 9.8}, "ωB97M-V against r²SCAN+rVV10": {"on_each_member's_sign": {"agree": 7, "disagree": 0}, "on_each_pair's_order": {"agree": 20, "disagree": 0, "too_close_to_tell": 1}, "mean_difference": -0.0257, "mean_absolute_difference_as_percent_of_the_mean_size": 4.6, "mean_absolute_difference_in_changes_between_members_as_percent_of_their_mean_size": 6.0}, "RPBE against r²SCAN+rVV10": {"on_each_member's_sign": {"agree": 7, "disagree": 0}, "on_each_pair's_order": {"agree": 20, "disagree": 1}, "mean_difference": -0.113, "mean_absolute_difference_as_percent_of_the_mean_size": 22.2, "mean_absolute_difference_in_changes_between_members_as_percent_of_their_mean_size": 28.6}}}]}